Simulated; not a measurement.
{"series": "Tensile strength of grain boundaries of Cu (fcc) with N", "what_changes": "the boundary, and with it the coverage", "about": "These values are gathered from the members' own records, and the series may have further members that aren't given here. A pair of members is compared in the methods that have both. The methods disagree on it if two put it in opposite orders, each by more than any stated margin, and it's otherwise too close to tell if one is within that margin. Signs are counted likewise. A percentage is null where the mean size is within the margin. Agreement between methods doesn't show that they're right.", "quantities": [{"quantity": "the ideal tensile strength, in GPa", "methods_and_checks": ["Plane-wave PAW DFT in VASP 6.6.1 (our patched build, which its runs name), at 0 K, without vibrations or spin–orbit coupling. A periodic bicrystal is stretched along its boundaries' normal, with its width held at the bulk's and no shear strain, and its atoms are relaxed at each step. The strength is the highest normal stress on that path. r²SCAN, PBEsol and RPBE each have a path of their own, on their own lattice and with their own random shaking. The cell is too small for a crack or a dislocation to start locally, so this is an ideal strength, far above a real one. In our tests, other shaking and a finer k-mesh changed 15 strengths of six boundaries by a median 2%, but one by over 10% (Cu with Bi), and moved Cu's stresses before the peak by up to 9% of its strength, and Al's by about 5%. Merely rerunning an Ir boundary that rearranges changed its strength by up to 12%. Doubling the cell's narrow side lowered the strength of Mo's Σ5 (310) by 11%, and made the Σ3 (111) of Mo and W give way sooner too, but didn't change that of NiAl's Σ5 (310). A second code, our DFT code, with the unstretched cell's height and shear relaxed, gave seven r²SCAN strengths from 5% lower to 0.5% higher. This sort passed its lab check, of the sign of a guest's effect in metals, but with no margin. By the median of two or three boundaries, r²SCAN had the right sign for 36 of 37 pairs of guest and metal that mechanical tests find embrittled, and for 4 of 6 that they find strengthened. Three of those six changes are within 2% of zero, and it wrongly has Th weaken Ir by about 30%. Two more pairs had too few values. Most of the measurements are loose, and the strengths' sizes are unchecked."], "members": [{"member": "Σ5 (210)[001] symmetric tilt boundary, at 7.0 atoms per nm²", "note": "In r²SCAN, PBEsol and RPBE, the boundary with N gave way in part before its highest stress, so that is a rearranged structure's, and may depend much on the steps and the shaking.", "r²SCAN": 17.1, "PBEsol": 17.7, "RPBE": 12.3}, {"member": "Σ5 (310)[001] symmetric tilt boundary, at 4.9 atoms per nm²", "r²SCAN": 12.7, "PBEsol": 14.4, "RPBE": 9.4}], "agreement": {"margin": 0.9, "all methods": {"on_each_member's_sign": {"agree": 2, "disagree": 0}, "on_each_pair's_order": {"agree": 1, "disagree": 0}}, "PBEsol against r²SCAN": {"on_each_member's_sign": {"agree": 2, "disagree": 0}, "on_each_pair's_order": {"agree": 1, "disagree": 0}, "mean_difference": 1.15, "mean_absolute_difference_as_percent_of_the_mean_size": 7.7, "mean_absolute_difference_in_changes_between_members_as_percent_of_their_mean_size": 25.0}, "RPBE against r²SCAN": {"on_each_member's_sign": {"agree": 2, "disagree": 0}, "on_each_pair's_order": {"agree": 1, "disagree": 0}, "mean_difference": -4.05, "mean_absolute_difference_as_percent_of_the_mean_size": 27.2, "mean_absolute_difference_in_changes_between_members_as_percent_of_their_mean_size": 34.1}}}, {"quantity": "its change from that of the clean boundary, in per cent", "methods_and_checks": ["Plane-wave PAW DFT in VASP 6.6.1 (our patched build, which its runs name), at 0 K, without vibrations or spin–orbit coupling. A periodic bicrystal is stretched along its boundaries' normal, with its width held at the bulk's and no shear strain, and its atoms are relaxed at each step. The strength is the highest normal stress on that path. r²SCAN, PBEsol and RPBE each have a path of their own, on their own lattice and with their own random shaking. The cell is too small for a crack or a dislocation to start locally, so this is an ideal strength, far above a real one. In our tests, other shaking and a finer k-mesh changed 15 strengths of six boundaries by a median 2%, but one by over 10% (Cu with Bi), and moved Cu's stresses before the peak by up to 9% of its strength, and Al's by about 5%. Merely rerunning an Ir boundary that rearranges changed its strength by up to 12%. Doubling the cell's narrow side lowered the strength of Mo's Σ5 (310) by 11%, and made the Σ3 (111) of Mo and W give way sooner too, but didn't change that of NiAl's Σ5 (310). A second code, our DFT code, with the unstretched cell's height and shear relaxed, gave seven r²SCAN strengths from 5% lower to 0.5% higher. This sort passed its lab check, of the sign of a guest's effect in metals, but with no margin. By the median of two or three boundaries, r²SCAN had the right sign for 36 of 37 pairs of guest and metal that mechanical tests find embrittled, and for 4 of 6 that they find strengthened. Three of those six changes are within 2% of zero, and it wrongly has Th weaken Ir by about 30%. Two more pairs had too few values. Most of the measurements are loose, and the strengths' sizes are unchecked."], "members": [{"member": "Σ5 (210)[001] symmetric tilt boundary, at 7.0 atoms per nm²", "note": "In r²SCAN, PBEsol and RPBE, the boundary with N gave way in part before its highest stress, so that is a rearranged structure's, and may depend much on the steps and the shaking.", "r²SCAN": -12.6, "PBEsol": -17.5, "RPBE": -17.1}, {"member": "Σ5 (310)[001] symmetric tilt boundary, at 4.9 atoms per nm²", "r²SCAN": -27.6, "PBEsol": -22.5, "RPBE": -26.4}], "agreement": {"margin": 10.0, "all methods": {"on_each_member's_sign": {"agree": 2, "disagree": 0}, "on_each_pair's_order": {"agree": 0, "disagree": 0, "too_close_to_tell": 1}}, "PBEsol against r²SCAN": {"on_each_member's_sign": {"agree": 2, "disagree": 0}, "on_each_pair's_order": {"agree": 0, "disagree": 0, "too_close_to_tell": 1}, "mean_difference": 0.1, "mean_absolute_difference_as_percent_of_the_mean_size": 24.9, "mean_absolute_difference_in_changes_between_members_as_percent_of_their_mean_size": 66.7}, "RPBE against r²SCAN": {"on_each_member's_sign": {"agree": 2, "disagree": 0}, "on_each_pair's_order": {"agree": 0, "disagree": 0, "too_close_to_tell": 1}, "mean_difference": -1.65, "mean_absolute_difference_as_percent_of_the_mean_size": 14.2, "mean_absolute_difference_in_changes_between_members_as_percent_of_their_mean_size": 38.0}}}]}